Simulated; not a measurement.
{"reaction": "CoCp(CO) + SiF(OH)(OSiH3)2 → CoH(OSiF(OSiH3)2)Cp(CO)", "site": "SiF(OH)(OSiH3)2 stands for a silanol beside a fluoride. The surface is silica.", "fragment": "CoCp(CO) is a fragment of the precursor CoCp(CO)2, and the cost of making it is left out.", "what": "Oxidative addition. It breaks H–O, and makes Co–H and Co–O.", "abbreviations": {"Cp": "cyclopentadienyl, C5H5"}, "about": "In area-selective deposition, unwanted growth often starts at a few sites or flaws of the surface that should stay bare. This is one first reaction at such a site, of a precursor, a fragment of one, an inhibitor, a co-reactant or a by-product. The second reactant is a small molecule that stands for one site of a surface, and its other groups only cap the bonds that would go on into the solid. It's free in the gas, so it lacks the solid's stiffness, crowding and neighbouring sites, and a cap that bends round and binds can set a value or a trend. Each molecule is taken as a monomer, though some dimerise, as many of Al's do. The entropies and rates are those of two free molecules, so they don't give a chance of sticking to a surface. The reaction was listed by rule, so the same pair may react faster in another way, and its molecules may never have been made. A complex may be held by a cap, and needn't be the lowest. Formulas show which atoms were joined at the start, and no multiple bonds.", "method": {"program": "PySCF 2.15.1, in Gaussian basis sets with density fitting. Elements beyond Kr have scalar-relativistic core potentials, and lighter ones no relativity.", "search": "The learned potential OrbMol-v2 searched each molecule's shapes, conformers and spins. It sought the path from random guesses with the bonds half made, and by drawing the free molecules together, and followed each saddle down on both sides. Isomers of one complex are taken to interconvert freely.", "structures": "The lowest few forms of each molecule and the lowest path's saddles were relaxed in ωB97X-D3(BJ), in def2-TZVP with def2-SVP on C and H. So were that path's intermediates, and the reactants' complex and the deepest one where the potential binds them by over 34 kJ/mol, in one whole spin. That functional also gave the harmonic vibrations (by finite differences), the dipoles, the Mayer bond orders and the Hirshfeld charges, whose free atoms are spherical, spin-restricted Hartree–Fock ones.", "energies": "Single points on those structures in def2-TZVPD, with no counterpoise correction. ωB97M-V is the main method, and each molecule has the spin that is lowest in it. Open shells are unrestricted, and so is a singlet saddle, pair's complex or molecule with a partly filled d shell, where ωB97X-D3(BJ) finds that lower. Those states were tested for stability only in that functional, from which the others start. The d⁰ molecules of Cr, Ru and Os were tested too, unless a doubt says otherwise, but are taken as open shells only where all four functionals prefer that by 8 kJ/mol or more, since exact exchange favours it. Other singlet molecules are restricted and untested. r²SCAN has no exact exchange, and usually puts barriers too low. Spin–orbit coupling is left out, but for the levels of free O, OH and halogen atoms, which are from separate first-order PBE0 runs in our DFT code.", "thermal_terms": "Ideal gases at 1 bar, of rigid rotors with unscaled harmonic vibrations, each in one conformer. The entropy of modes under about 100 cm⁻¹ is damped by Grimme's formula. All the methods share these terms.", "rates": "Transition-state theory from the free reactants over each saddle, with Eckart's tunnelling. That is in series with their meeting, as hard spheres 5 Å across, and with the products' parting, by detailed balance with such a meeting (or for a single product, with its falling apart at kT/h). They're forward rates, in the limit of high pressure, with any complex in a steady state. An error of 10 kJ/mol changes one eightfold at 300 °C. The shared entropies' error can be tenfold too, and isn't in the spread."}, "known_errors": ["Against measurements on small molecules, ωB97M-V missed three of our five marks. Its reaction enthalpies are off by 7 kJ/mol on average (8%) in 27 cases with no transition metal, which passed, and by 20 (24%) in 14 with one, which missed. Its 16 rates of abstraction are off threefold on average, which passed. Its 12 other rates are off twentyfold, and their changes between like cases by 106%, which missed. The worst are its only two of transition metals: Ti(NMe2)4 with NH3 is ten million times too slow, for no known reason, and Fe(CO)4 with H2, which changes spin, 20,000 times too fast. Its 20 activation energies are off by 7 kJ/mol (42%), which missed. In that order CCSD(T), which lacks that Ti case, is off by 6%, 16%, elevenfold, eightfold and 21%. Four more cases have no calculated rate. Nearly all the rates are of silanes and germanes, and none is of Mo, W, Ru, Rh or Ir, nor of an exchange between centres, a silylation, an addition to an oxo or a transfer of O.", "In 47 random cases with a rate, most of them small, a separate search from other random starts gave one over ten times higher in 1 (2%), by 300,000 times, and over ten times lower in 2.", "DFT refines only the potential's lowest saddle for a stage, unless that fails. ", "No site's model was checked against a measurement on a surface. So a small difference between two sites may be chance."], "molecules": {"CoCp(CO)": {"spin": "triplet", "charges_e": ["Co +0.15"], "dipole_D": 1.0, "symmetry_number": 1}, "SiF(OH)(OSiH3)2": {"spin": "singlet", "reacting_bonds": ["H–O 0.96 Å, order 0.93"], "dipole_D": 1.27, "symmetry_number": 1}, "CoH(OSiF(OSiH3)2)Cp(CO)": {"spin": "singlet", "reacting_bonds": ["Co–H 1.44 Å, order 0.82", "Co–O 1.88 Å, order 0.71"], "charges_e": ["Co +0.13"], "dipole_D": 6.07, "symmetry_number": 1}}, "the_parted_bond_in_the_product": "H–O 2.36 Å, order 0.00", "reaction_enthalpy_at_298_K_kJ_mol": {"ωB97M-V": 2.6, "PW6B95-D3(BJ)": 12.5, "PBE0-D3(BJ)": 19.7, "r²SCAN-D4": -36.0, "range": "55.7 kJ/mol, 315% of their mean size", "signs": "differ"}, "of_which_zero_point_kJ_mol": 5.2, "reaction_entropy_at_298_K_J_mol_K": -230.7, "ωB97M-V_reaction_free_energy_at_1_bar_kJ_mol": {"100 °C": 89.1, "200 °C": 112.7, "300 °C": 136.3, "400 °C": 159.7}, "paths": [{"whole_spin": "singlet", "tries": 336, "path": "The lowest found. A lower one may exist.", "stages": [{"saddle_between": "the reactants' complex and the product, by descents on the potential, whose saddle is like this one", "imaginary_mode_cm-1": "1242i", "enthalpy_over_the_free_reactants_at_298_K_kJ_mol": {"ωB97M-V": 82.9, "PW6B95-D3(BJ)": 85.2, "PBE0-D3(BJ)": 86.6, "r²SCAN-D4": 28.4, "range": "58.2 kJ/mol, 82% of their mean size", "signs": "agree"}, "of_which_zero_point_kJ_mol": -1.0, "entropy_at_298_K_J_mol_K": -234.0, "parting": ["H–O 1.37 Å, order 0.27"], "forming": ["Co–H 1.48 Å, order 0.61", "Co–O 1.94 Å, order 0.52"], "charge_on_the_first_reactants_atoms_e": 0.23, "structure_Å": "Co 0.00 0.00 0.00; C -0.87 -1.83 0.55; H -1.86 -2.17 0.23; C 0.35 -2.04 -0.14; H 0.47 -2.55 -1.10; C 1.42 -1.45 0.62; H 2.47 -1.43 0.33; C 0.86 -0.83 1.75; H 1.40 -0.27 2.51; C -0.57 -1.02 1.68; H -1.29 -0.66 2.41; C -0.57 1.58 0.52; O -1.00 2.56 0.92; O 0.47 0.38 -1.84; H -0.75 0.28 -1.24; Si 1.46 1.63 -2.02; F 1.99 1.61 -3.53; O 2.77 1.55 -1.07; Si 3.25 2.00 0.42; H 3.67 0.80 1.19; H 4.40 2.93 0.31; H 2.15 2.68 1.16; O 0.74 3.06 -1.76; Si -0.59 3.88 -2.28; H -0.78 5.06 -1.40; H -1.78 3.00 -2.21; H -0.39 4.32 -3.68"}]}, {"whole_spin": "triplet", "tries": 336, "path": "The lowest found. A lower one may exist.", "stages": [{"saddle_between": "the reactants' complex and the product, by descents on the potential, whose saddle is like this one", "imaginary_mode_cm-1": "979i", "enthalpy_over_the_free_reactants_at_298_K_kJ_mol": {"ωB97M-V": 106.8, "PW6B95-D3(BJ)": 107.1, "PBE0-D3(BJ)": 107.4, "r²SCAN-D4": 80.5, "range": "26.9 kJ/mol, 27% of their mean size", "signs": "agree"}, "of_which_zero_point_kJ_mol": -8.9, "entropy_at_298_K_J_mol_K": -198.8, "parting": ["H–O 1.55 Å, order 0.13"], "forming": ["Co–H 1.48 Å, order 0.65", "Co–O 1.97 Å, order 0.54"], "charge_on_the_first_reactants_atoms_e": 0.28, "spin_on_them": 2.02, "structure_Å": "Co 0.00 0.00 0.00; C 1.37 0.35 1.70; H 1.20 1.15 2.43; C 2.10 0.46 0.47; H 2.62 1.35 0.11; C 2.08 -0.81 -0.17; H 2.55 -1.05 -1.12; C 1.28 -1.68 0.63; H 1.08 -2.73 0.42; C 0.88 -0.97 1.80; H 0.28 -1.37 2.62; C -0.25 0.26 -1.86; O -0.35 0.31 -2.98; O -1.88 0.19 0.58; H -1.15 -0.88 -0.28; Si -2.47 -0.19 2.03; F -1.64 0.51 3.20; O -2.41 -1.78 2.35; Si -2.25 -3.20 1.56; H -3.36 -4.11 1.94; H -2.27 -2.99 0.09; H -0.95 -3.82 1.93; O -4.00 0.34 2.15; Si -4.97 1.18 1.12; H -4.37 2.49 0.77; H -5.21 0.40 -0.12; H -6.27 1.40 1.81"}], "lowest_complexes_found": [{"what": "the reactants' complex", "enthalpy_over_the_free_reactants_at_298_K_kJ_mol": {"ωB97M-V": -44.9, "PW6B95-D3(BJ)": -46.8, "PBE0-D3(BJ)": -40.4, "r²SCAN-D4": -42.3, "range": "6.4 kJ/mol, 15% of their mean size", "signs": "agree"}, "entropy_at_298_K_J_mol_K": -205.2, "parting": ["H–O 0.96 Å, order 0.92"], "forming": ["Co–H 2.78 Å, order 0.00", "Co–O 2.42 Å, order 0.12"], "other_bonds_between_the_two": ["Co–Si 2.94 Å, order 0.17", "Co–H 1.90 Å, order 0.17"], "charge_on_the_first_reactants_atoms_e": -0.12, "spin_on_them": 1.91}]}], "rates": {"whole_spin": "singlet", "°C": [100, 200, 300, 400], "log10_rate_constant_cm3_per_molecule_and_s": {"ωB97M-V": [-29.8, -27.4, -25.7, -24.5], "PW6B95-D3(BJ)": [-30.1, -27.6, -25.9, -24.7], "PBE0-D3(BJ)": [-30.3, -27.8, -26.1, -24.8], "r²SCAN-D4": [-22.2, -21.4, -20.8, -20.3], "range": [8.1, 6.4, 5.3, 4.5]}, "ωB97M-V_log10_chance_per_collision": [-20.2, -17.8, -16.2, -15.1], "ωB97M-V_limited_at_300_°C_by": "a saddle", "ωB97M-V_tunnelling_factor_at_the_highest_saddle": [3.1, 2.0, 1.6, 1.4]}, "doubts": ["Some of these results are doubtful; see the notes after them."], "notes_on_the_results": {"doubts": ["In ωB97X-D3(BJ) CoH(OSiF(OSiH3)2)Cp(CO) has a triplet form at least 46 kJ/mol lower, in which a new C–H bond has formed and a ligand has left the Co, so it may not last.", "The rate is the singlet path's, which the reactants in their lowest spins can reach only by a change of spin. That crossing wasn't calculated, and can make it far slower."]}, "run_times": ["search over shapes, conformers and spins, with the learned potential OrbMol-v2, 2 runs (13 to 14 atoms): 54 to 97 s each on 4 vCPUs (AMD EPYC).", "ωB97X-D3(BJ) relaxations and vibrations, and single points in four functionals, in PySCF, 2 runs (13 to 14 atoms): 922 to 1,400 s each on 8 vCPUs (AMD EPYC).", "search over shapes, conformers and spins, with the learned potential OrbMol-v2 (27 atoms): 292 s on 16 vCPUs (AMD EPYC).", "ωB97X-D3(BJ) relaxations and vibrations, and single points in four functionals, in PySCF (27 atoms): 12,643 s on 32 vCPUs (AMD EPYC).", "search for a reaction's path, with the learned potential OrbMol-v2, 6 runs (27 atoms): 1,183 to 1,526 s each on 16 vCPUs (AMD EPYC).", "ωB97X-D3(BJ) saddle search and vibrations, and single points in four functionals, in PySCF, 2 runs (27 atoms): 3,527 to 8,656 s each on 32 vCPUs (AMD EPYC).", "ωB97X-D3(BJ) relaxation of a complex, its vibrations, and single points in four functionals, in PySCF (27 atoms): 8,460 s on 32 vCPUs (AMD EPYC)."]}